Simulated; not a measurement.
{"material": "HfN", "structure_type": "rock salt", "space_group": "Fm-3m (225)", "method": "Plane-wave PAW DFT, on a perfect, fully ordered crystal. r²SCAN, PBEsol and RPBE each relaxed it at 0 K within its space group, and searched its primitive cell for a lower electronic or magnetic state. Each keeps its own lattice. The main method is r²SCAN, whose lattice and moments any further method takes, with no such search. Spin–orbit coupling is left out unless it's named. The values are thermal means at 295 K over the interpolated bands' Fermi surface, of both spins. ρλ is the resistivity times the mean free path if every state has the same path, and at equal specularity and reflection a lower one usually means that walls and grain boundaries cost less. Its mean is that of the mean conductivity. The ballistic conductance is per area of the named plane. Sheets are counted in the double-zone scheme where the space group sticks bands together. These values have no lab check of their own.", "conventional_cell_by_method": {"r²SCAN": {"a_A": 4.5253}, "PBEsol": {"a_A": 4.5019}, "RPBE": {"a_A": 4.5746}}, "primitive_cell_in_r²SCAN": {"vectors_A": [[0.0, 2.2627, 2.2627], [2.2627, 0.0, 2.2627], [2.2627, 2.2627, 0.0]], "fractional_sites": [["Hf", 0.0, 0.0, 0.0], ["N", 0.5, 0.5, 0.5]]}, "doubts": ["Some of these results are doubtful; see the notes after them."], "by_method": {"r²SCAN": {"rho_lambda_1e-16_ohm_m2": 6.58, "ballistic_conductance_1e15_S_m2": {"(001)": 1.07, "(110)": 1.16, "(111)": 1.19, "mean over all planes": 1.14}, "area_of_both_spins_per_A2": 46.4, "mean_speed_1e5_m_s": 11.7, "states_per_eV_and_atom": 0.297}, "PBEsol": {"rho_lambda_1e-16_ohm_m2": 6.47, "ballistic_conductance_1e15_S_m2": {"(001)": 1.08, "(110)": 1.18, "(111)": 1.21, "mean over all planes": 1.16}, "area_of_both_spins_per_A2": 47.3, "mean_speed_1e5_m_s": 11.5, "states_per_eV_and_atom": 0.301}, "RPBE": {"rho_lambda_1e-16_ohm_m2": 6.72, "ballistic_conductance_1e15_S_m2": {"(001)": 1.04, "(110)": 1.13, "(111)": 1.16, "mean over all planes": 1.12}, "area_of_both_spins_per_A2": 45.5, "mean_speed_1e5_m_s": 11.0, "states_per_eV_and_atom": 0.321}, "r²SCAN with spin–orbit coupling": {"rho_lambda_1e-16_ohm_m2": 6.75, "ballistic_conductance_1e15_S_m2": {"(001)": 1.03, "(110)": 1.13, "(111)": 1.16, "mean over all planes": 1.11}, "area_of_both_spins_per_A2": 45.3, "mean_speed_1e5_m_s": 11.7, "states_per_eV_and_atom": 0.296}, "LAK": {"rho_lambda_1e-16_ohm_m2": 6.63, "ballistic_conductance_1e15_S_m2": {"(001)": 1.06, "(110)": 1.15, "(111)": 1.18, "mean over all planes": 1.13}, "area_of_both_spins_per_A2": 46.1, "mean_speed_1e5_m_s": 11.8, "states_per_eV_and_atom": 0.295}, "TASK": {"rho_lambda_1e-16_ohm_m2": 6.6, "ballistic_conductance_1e15_S_m2": {"(001)": 1.07, "(110)": 1.15, "(111)": 1.18, "mean over all planes": 1.14}, "area_of_both_spins_per_A2": 46.3, "mean_speed_1e5_m_s": 12.4, "states_per_eV_and_atom": 0.282}, "HSE06": {"rho_lambda_1e-16_ohm_m2": 6.61, "ballistic_conductance_1e15_S_m2": {"(001)": 1.07, "(110)": 1.15, "(111)": 1.18, "mean over all planes": 1.13}, "area_of_both_spins_per_A2": 46.2, "mean_speed_1e5_m_s": 13.1, "states_per_eV_and_atom": 0.266}}, "mean_rho_lambda": {"range_across_methods_as_percent_of_their_mean": 4.3, "over_copper's_in_the_same_functional": {"r²SCAN": 1.0, "PBEsol": 0.992, "RPBE": 0.971, "r²SCAN with spin–orbit coupling": 1.03, "LAK": 1.01, "TASK": 1.0, "HSE06": 1.0}}, "sheets_in_r²SCAN_at_0_K_with_at_least_1_percent_of_the_area": [{"copies": 1, "form": "open", "percent_of_the_area": 93.0, "mean_speed_1e5_m_s": 12.1}, {"copies": 1, "form": "closed, around electrons", "percent_of_the_area": 5.0, "mean_speed_1e5_m_s": 6.82}, {"copies": 1, "form": "closed, around electrons", "percent_of_the_area": 2.2, "mean_speed_1e5_m_s": 5.83}], "percent_of_the_projected_states_within_0.1_eV_of_the_Fermi_level_in_r²SCAN": {"Hf s": 2, "Hf d": 79, "N s": 1, "N p": 18}, "notes_on_the_results": {"doubts": ["In RPBE the program warned that its phonons hadn't converged with their meshes."]}, "run_times": ["r²SCAN relaxation of the crystal, with a search for lower electronic states, in the DFT code (2 atoms): 30 s on 16 vCPUs (AMD EPYC).", "PBEsol relaxation of the crystal, with a search for lower electronic states, in the DFT code (2 atoms): 11 s on 32 vCPUs (AMD EPYC).", "RPBE relaxation of the crystal, with a search for lower electronic states, in the DFT code (2 atoms): 20 s on 32 vCPUs (AMD EPYC).", "r²SCAN Fermi surface, in the DFT code (2 atoms): 12 s on 16 vCPUs (AMD EPYC).", "PBEsol Fermi surface, in the DFT code (2 atoms): 6 s on 16 vCPUs (AMD EPYC).", "RPBE Fermi surface, in the DFT code (2 atoms): 5 s on 16 vCPUs (AMD EPYC).", "r²SCAN with spin–orbit coupling Fermi surface, in the DFT code (2 atoms): 8 s on 16 vCPUs (AMD EPYC).", "LAK Fermi surface, in the DFT code (2 atoms): 6 s on 16 vCPUs (AMD EPYC).", "TASK Fermi surface, in the DFT code (2 atoms): 8 s on 16 vCPUs (AMD EPYC).", "HSE06 Fermi surface, in the DFT code (2 atoms): 14 s on 16 vCPUs (AMD EPYC)."]}